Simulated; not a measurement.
{"subject": "Segregation of Al to the Σ19 (116)[1-10] symmetric tilt boundary of Mo (bcc)", "series": ["Guests at the Σ19 (116)[1-10] symmetric tilt boundary of Mo (bcc), in which the guest changes", "Al at the grain boundaries of Mo (bcc), in which the boundary changes", "Al at the Σ19 (116)[1-10] symmetric tilt boundary of bcc metals, in which the host changes"], "method": "Plane-wave PAW r²SCAN, at a cutoff of 450 eV, with no spin–orbit coupling, zero-point energy or entropy. The periodic cell has 108 sites and one guest for every 0.61 nm² of the boundary, 8.2 Å from its images. Its size is fixed, and its second boundary, whose atoms are held, is 14.1 Å away. The learned potential PET-MAD proposed forms at the boundary from 30 starts. r²SCAN relaxed 7 of those forms, mostly the likeliest to be lowest. The perfect crystal, in a cell of 128 sites, was searched likewise. The starts had the guest both on sites and in holes, and an atom that it replaces goes to the perfect crystal. A guest beside a vacancy wasn't tried, and a large one may lie lower there. Relaxations ran to 0.015 eV/Å, looser than the program's default, on 6 k-points with a Gaussian smearing of 0.25 eV. Each energy is a single point on 32 k-points, at a smearing of 0.15 eV, with a search for lower electronic states, extrapolated to no smearing. In those the program solves a few k-points and interpolates to the rest, which isn't its default, and the search's trials take a coarser mesh. The other cells' meshes are about as dense. The other methods are such single points on r²SCAN's lowest structures, scaled to their own volume of Mo: PBEsol (300 eV, lengths × 0.9932) and RPBE (300 eV, lengths × 1.008). Neighbours are an element's atoms up to 1.25 times as far as its nearest. A segregation energy is a form's energy less that of the guest's lowest form in the perfect crystal, so a negative one means that the boundary binds it. Whether the guest would dissolve or precipitate isn't tested.", "known_errors": "In our tests on 14 cases in metals, twice the area moved the lowest segregation energy by 0.04 eV on average (6% of the mean size, and at most 0.20 eV), and the change in the work of separation by 0.05 eV on average (5% of the mean size, and at most 0.39 eV). Harder searches on other potentials found a form over 0.05 eV lower, in the bulk or at the boundary, in none of 40 random cases, and on the faces in 1 of 40.", "lab_check": "This sort missed its lab check, of segregation energies in metals. Differences between guests' enthalpies in one metal were off by 0.43 eV, or 139% of their measured size. The median of three of our higher-energy boundaries stood for a polycrystal. Ours is the lowest site's energy at 0 K, while a measurement is made hot, and averages over many sites.", "clean_boundary": {"method": "r²SCAN", "crystal": "bcc", "sigma": 19, "disorientation_deg": 26.53, "energy_J_m2": 2.155, "excess_volume_A": 0.3, "work_of_separation_J_m2": 4.65, "roomiest_hole_radius_A": 2.23, "roomiest_hole_radius_in_the_bulk_A": 1.76, "repeat_in_coincidence_cells": 1, "found_by": "A search of 2,052 trials on interatomic potentials, ranked by the learned PET-MAD, varied the grains' slide, the boundary's number of atoms and its repeat, at the crystal's composition. r²SCAN relaxed the lowest candidates, and this is the lowest of those that ended soundly, or the simplest that ties with it. Another form lies within 3% of its energy."}, "in_the_perfect_crystal": [{"form": "in place of Mo", "r²SCAN": {"site_without_the_guest": {"neighbours": "14 Mo at a mean 2.91 Å", "Voronoi_volume_A3": 15.6}, "guest_to_neighbours_A": {"Mo": [2.76, 2.76, 2.76, 2.76, 2.76, 2.76, 2.76, 2.76, 3.11, 3.11, 3.11, 3.11, 3.11, 3.11]}, "guest_Voronoi_volume_A3": 15.9, "largest_move_of_the_host_A": 0.04, "guest_Bader_charge_e": 1.03}}], "at_the_boundary": [{"form": "in place of Mo, 0.5 Å from the plane (the tightest site)", "such_places_per_nm2": 3.27, "r²SCAN": {"site_without_the_guest": {"neighbours": "11 Mo at a mean 2.75 Å", "Voronoi_volume_A3": 14.7}, "guest_to_neighbours_A": {"Mo": [2.57, 2.59, 2.62, 2.62, 2.63, 2.64, 2.64, 2.76, 2.79, 3.06, 3.06]}, "guest_Voronoi_volume_A3": 14.4, "largest_move_of_the_host_A": 0.11, "guest_Bader_charge_e": 1.18, "segregation_energy_eV": -0.67}}, {"form": "in place of Mo, 0.9 Å from the plane", "such_places_per_nm2": 3.27, "r²SCAN": {"site_without_the_guest": {"neighbours": "11 Mo at a mean 2.79 Å", "Voronoi_volume_A3": 15.7}, "guest_to_neighbours_A": {"Mo": [2.57, 2.61, 2.61, 2.65, 2.65, 2.66, 2.66, 2.74, 2.81, 3.08, 3.08]}, "guest_Voronoi_volume_A3": 14.7, "largest_move_of_the_host_A": 0.24, "guest_Bader_charge_e": 1.17, "segregation_energy_eV": -0.5}}, {"form": "in place of Mo, 3.3 Å from the plane", "such_places_per_nm2": 3.27, "r²SCAN": {"site_without_the_guest": {"neighbours": "14 Mo at a mean 2.90 Å", "Voronoi_volume_A3": 15.5}, "guest_to_neighbours_A": {"Mo": [2.7, 2.7, 2.71, 2.75, 2.75, 2.75, 2.83, 2.87, 2.92, 3.04, 3.12, 3.12, 3.15, 3.15]}, "guest_Voronoi_volume_A3": 15.7, "largest_move_of_the_host_A": 0.07, "guest_Bader_charge_e": 1.11, "segregation_energy_eV": -0.15}}, {"form": "in place of Mo, 3.8 Å from the plane", "such_places_per_nm2": 3.27, "r²SCAN": {"site_without_the_guest": {"neighbours": "14 Mo at a mean 2.90 Å", "Voronoi_volume_A3": 15.5}, "guest_to_neighbours_A": {"Mo": [2.73, 2.73, 2.73, 2.75, 2.75, 2.75, 2.84, 2.84, 2.87, 3.07, 3.11, 3.11, 3.13, 3.13]}, "guest_Voronoi_volume_A3": 15.7, "largest_move_of_the_host_A": 0.08, "guest_Bader_charge_e": 1.07, "segregation_energy_eV": -0.11}}, {"form": "in place of Mo, 1.9 Å from the plane", "such_places_per_nm2": 3.27, "r²SCAN": {"site_without_the_guest": {"neighbours": "13 Mo at a mean 2.88 Å", "Voronoi_volume_A3": 15.7}, "guest_to_neighbours_A": {"Mo": [2.65, 2.67, 2.67, 2.69, 2.7, 2.7, 2.71, 2.85, 2.92, 3.13, 3.13, 3.24, 3.24]}, "guest_Voronoi_volume_A3": 15.7, "largest_move_of_the_host_A": 0.1, "guest_Bader_charge_e": 1.22, "segregation_energy_eV": -0.11}}, {"form": "in place of Mo, 0.5 Å from the plane", "such_places_per_nm2": 3.27, "r²SCAN": {"site_without_the_guest": {"neighbours": "14 Mo at a mean 2.96 Å", "Voronoi_volume_A3": 16.9}, "guest_to_neighbours_A": {"Mo": [2.79, 2.79, 2.79, 2.82, 2.83, 2.84, 2.88, 2.94, 3.02, 3.02, 3.09, 3.09, 3.25, 3.29]}, "guest_Voronoi_volume_A3": 17.0, "largest_move_of_the_host_A": 0.09, "guest_Bader_charge_e": 0.8, "segregation_energy_eV": -0.09}}, {"form": "in place of Mo, 1.0 Å from the plane (the roomiest site)", "such_places_per_nm2": 3.27, "r²SCAN": {"site_without_the_guest": {"neighbours": "11 Mo at a mean 2.99 Å", "Voronoi_volume_A3": 19.6}, "guest_to_neighbours_A": {"Mo": [2.73, 2.76, 2.88, 2.92, 2.92, 3.0, 3.0, 3.07, 3.27, 3.27, 3.29, 3.29]}, "guest_Voronoi_volume_A3": 19.8, "largest_move_of_the_host_A": 0.13, "guest_Bader_charge_e": 0.72, "segregation_energy_eV": -0.06}}], "lowest_form": {"segregation_energy_eV": {"r²SCAN": -0.67, "PBEsol": -0.59, "RPBE": -0.58}, "agreement": "The methods agree on the sign. In r²SCAN, PBEsol and RPBE the boundary binds the guest. They span 0.09 eV, or 13% of the largest."}, "cohesion": {"method": "The cell is parted at the weakest cut that was found for the clean boundary (others may be as weak) by 13 Å of vacuum, with a dipole correction, and relaxed. The change in the work of separation is the guest's energy on the faces less that in its lowest form at the boundary (Rice and Wang's measure), so a positive one strengthens it and a negative one embrittles it. This is ideal brittle parting, with no plasticity, and it matters only as far as the guest gathers there. r²SCAN relaxed 3 of the potential's forms on the faces. Some places that would also draw an added Mo atom out of the perfect crystal aren't counted for an added guest.", "lab_check": "This sort passed its lab check, of the sign of a guest's effect on cohesion in metals. Most of those measurements are loose, and the size of the change is unchecked.", "with_the_guest_in_its_lowest_form_on_or_just_under_either_face": {"form": "in place of Mo, 0.3 Å beneath the outermost plane of a face, though open to the vacuum", "r²SCAN": {"site_without_the_guest": {"neighbours": "5 Mo at a mean 2.67 Å"}, "guest_to_neighbours_A": {"Mo": [2.7, 2.72, 2.72, 2.74, 3.09, 3.09, 3.09, 3.2, 3.2]}, "largest_move_of_the_host_A": 0.1, "guest_Bader_charge_e": 0.48, "change_in_work_function_eV": 0.05, "segregation_energy_eV": -1.25}, "change_in_work_of_separation_eV_per_guest": {"r²SCAN": -0.58, "PBEsol": -0.63, "RPBE": -0.53}, "at_this_coverage": {"r²SCAN": {"J_m2": -0.15, "percent_of_the_clean_work": -3.3}}, "agreement": "The methods agree on the sign. In r²SCAN, PBEsol and RPBE it lowers the work of separation of the boundary. They span 0.10 eV, or 16% of the largest."}, "with_the_guest_left_where_that_cut_finds_it": {"form": "in place of Mo, in the outermost plane of a face", "r²SCAN": {"site_without_the_guest": {"neighbours": "5 Mo at a mean 2.65 Å"}, "guest_to_neighbours_A": {"Mo": [2.65, 2.68, 2.68, 2.73, 2.97, 2.97, 3.02]}, "largest_move_of_the_host_A": 0.17, "guest_Bader_charge_e": 0.57, "change_in_work_function_eV": 0.1, "segregation_energy_eV": -1.18}, "change_in_work_of_separation_eV_per_guest": {"r²SCAN": -0.51, "PBEsol": -0.55, "RPBE": -0.46}, "at_this_coverage": {"r²SCAN": {"J_m2": -0.13, "percent_of_the_clean_work": -2.9}}, "agreement": "The methods agree on the sign. In r²SCAN, PBEsol and RPBE it lowers the work of this parting, which isn't the easiest. They span 0.09 eV, or 16% of the largest."}}, "structure": {"about": "The lowest form at the boundary, relaxed in r²SCAN, in Å, from the guest outwards. The boundary is normal to z.", "cell": [[4.456, 6.867, 0.0], [-4.456, 6.867, 0.0], [0.0, 0.0, 28.196]], "atoms": "Al 0.00 0.00 0.00; Mo 0.00 -1.95 1.68; Mo 0.00 -2.04 -1.59; Mo -2.23 0.29 -1.36; Mo 2.23 0.29 -1.36; Mo 0.00 2.59 0.44; Mo 2.25 0.32 1.35; Mo -2.25 0.32 1.35; Mo 0.00 0.63 -2.69; Mo 0.00 0.68 2.70; Mo -2.19 -2.14 0.01; Mo 2.19 -2.14 0.01; Mo -2.22 2.79 -2.08; Mo 2.22 2.79 -2.08; Mo 2.23 2.84 2.09; Mo -2.23 2.84 2.09; Mo -2.23 -1.60 -3.16; Mo 2.23 -1.60 -3.16; Mo 2.24 -1.53 3.22; Mo -2.24 -1.53 3.22; Mo 0.00 -4.33 0.48; Mo 0.00 3.12 -3.64; Mo 0.00 -1.22 -4.69; Mo 0.00 3.19 3.69; Mo 2.22 0.98 -4.24; Mo -2.22 0.98 -4.25; Mo 0.00 -1.15 4.76; Mo -2.22 1.04 4.28; Mo 2.22 1.04 4.28; Mo 0.00 4.83 -1.57; Mo 0.00 4.93 1.67; Mo 0.00 -3.68 3.69; Mo 0.00 -3.74 -3.65; Mo 0.00 1.31 -5.73; Mo 0.00 1.39 5.76; Mo -2.23 -3.32 5.23; Mo 2.23 -3.32 5.23; Mo -2.23 -3.39 -5.21; Mo 2.23 -3.39 -5.21; Mo 2.22 -0.86 -6.24; Mo -2.22 -0.87 -6.24; Mo 2.22 -0.78 6.29; Mo -2.22 -0.78 6.29; Mo 0.00 -6.16 2.80; Mo 0.00 -6.22 -2.76; Mo 0.00 6.83 -0.02; Mo 0.00 5.65 -4.69; Mo 0.00 -3.04 -6.73; Mo 0.00 -2.96 6.78; Mo 0.00 5.72 4.75; Mo 0.00 3.82 -6.73; Mo 0.00 -0.50 -7.78; Mo -2.23 1.67 -7.28; Mo 2.23 1.67 -7.28; Mo 0.00 3.91 6.78; Mo 0.00 -0.41 7.82; Mo -2.23 1.76 7.33; Mo 2.23 1.76 7.33; Mo 0.00 -5.48 5.79; Mo 0.00 -5.56 -5.75; Mo 2.23 -2.68 -8.28; Mo -2.23 -2.68 -8.28; Mo -2.23 -2.59 8.31; Mo 2.23 -2.59 8.32; Mo 0.00 2.03 -8.83; Mo 0.00 2.11 8.85; Mo -2.23 -0.14 -9.32; Mo 2.23 -0.14 -9.32; Mo -2.23 -0.05 9.38; Mo 2.23 -0.05 9.38; Mo 0.00 6.36 -7.78; Mo 0.00 -4.75 8.86; Mo 0.00 -2.25 9.81; Mo 0.00 -2.33 -9.79; Mo 0.00 -4.84 -8.83; Mo 0.00 6.45 7.82; Mo 0.00 4.54 -9.79; Mo 0.00 4.61 9.81; Mo 0.00 0.22 -10.86; Mo 2.23 2.38 -10.37; Mo -2.23 2.38 -10.37; Mo 0.00 0.34 10.90; Mo -2.23 2.48 10.43; Mo 2.23 2.48 10.43; Mo 2.23 -1.99 -11.28; Mo -2.23 -1.99 -11.28; Mo -2.23 -1.90 11.31; Mo 2.23 -1.90 11.31; Mo 0.00 2.73 -11.96; Mo 0.00 2.81 11.98; Mo 2.23 0.62 -12.40; Mo -2.23 0.62 -12.40; Mo 0.00 -4.06 11.98; Mo 0.00 -4.14 -11.96; Mo 0.00 -6.53 10.90; Mo 0.00 -6.65 -10.86; Mo 2.23 0.76 12.52; Mo -2.23 0.76 12.52; Mo 0.00 -1.54 12.70; Mo 0.00 -1.63 -12.74; Mo 0.00 5.33 12.70; Mo 0.00 5.23 -12.74; Mo 2.23 3.03 -13.58; Mo -2.23 3.03 -13.58; Mo 0.00 0.90 14.09; Mo 2.23 -1.27 14.08; Mo -2.23 -1.27 14.08; Mo 0.00 -5.97 14.09"}, "run_times": ["relaxations with the learned potential PET-MAD, which propose the guest's sites, 3 runs (108 to 128 atoms): 44 to 113 s each on 16 vCPUs (AMD EPYC).", "r²SCAN relaxation, 18 runs (108 to 129 atoms): 158 to 2,478 s each on 8 vCPUs (AMD EPYC, Intel Xeon).", "r²SCAN single point, with a search for lower electronic states, in the DFT code, 11 runs (108 to 128 atoms): 340 to 1,824 s each on 16 vCPUs (AMD EPYC, AMD EPYC 9755, Intel Xeon, Intel Xeon 6975P-C).", "r²SCAN single point, with a search for lower electronic states, in the DFT code, 2 runs (108 to 128 atoms): 37 to 53 s each on one H200.", "PBEsol stresses of the perfect crystal, for its lattice, in the DFT code (1 atoms): 5 s on 16 vCPUs (AMD EPYC).", "PBEsol single point, with a search for lower electronic states, in the DFT code, 2 runs (128 atoms): 144 to 150 s each on 16 vCPUs (AMD EPYC).", "RPBE stresses of the perfect crystal, for its lattice, in the DFT code (1 atoms): 4 s on 16 vCPUs (AMD EPYC).", "RPBE single point, with a search for lower electronic states, in the DFT code, 2 runs (128 atoms): 100 to 115 s each on 16 vCPUs (AMD EPYC).", "PBEsol single point, with a search for lower electronic states, in the DFT code, 5 runs (108 atoms): 474 to 765 s each on 8 vCPUs (AMD EPYC, Intel Xeon).", "RPBE single point, with a search for lower electronic states, in the DFT code, 5 runs (108 atoms): 413 to 1,361 s each on 8 vCPUs (AMD EPYC, Intel Xeon)."]}